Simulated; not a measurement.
{"property": "local vibrational modes of a defect", "host": "hafnon, HfSiO₄", "formula": "HfSiO4", "defect": "F on a site of O", "symbol": "F_O", "charge": "+1", "space_group_of_the_host": "I4_1/amd", "series": ["Local modes of an atom on a site of O in hafnon, HfSiO₄", "Local modes of F_O in hafnon, HfSiO₄, by charge", "Local modes of F_O(+1) across hosts"], "method": "Every value is calculated by DFT, and not measured, in the plane-wave PAW program VASP 6.6.1, and is in the meta-GGA r²SCAN unless it's under another method's name. The cell has 96 sites, on the lattice of r²SCAN in our DFT code, with one mean-value k-point, a cutoff of 500 eV and the PAW files F_GW_new, Hf_sv_GW, O_GW_new and Si. Its charge has a uniform background, and its forces no correction for that. Each run began with a rough one in PBEsol, from neutral atoms, whose mismatch in charge can set off a BRMIX warning there. The form and spin that it starts from were the lowest at this charge in HSE06, in a search of many sites, shapes and spins in our DFT code, on an earlier build, in which this charge is stable for some Fermi levels. That leaves out states whose carrier spreads into the host's bands. Such a search misses a lower form in about 4% of cases. r²SCAN relaxed that start, and moved the light atom (F#1) by ±0.02 Å along three axes. The other force constants began as the perfect supercell's in r²SCAN, with guessed springs for new bonds. Those that a local mode needs were then calculated, by further moves along it, until at least 95% of it lay along calculated moves. That analysis is by our own code. To compare methods, the screened hybrid HSE06 and the GGAs PBEsol and RPBE were each set to relax the defect in that cell, and to move it there along the highest of those modes, up to three (only the highest of a degenerate set), allowing for a small change in their shape. All keep that one lattice. Each method's own would change its values. There is no dispersion term, spin–orbit coupling, temperature or zero-point expansion of the lattice.", "lab_check": "For modes of heavier atoms, r²SCAN passed a check against 45 measured lines in semiconductors, with none in an oxide. It found no mode for one. Its harmonic values of the rest were 2.0% off on average and 9% at worst, and its changes between defects in one host were 8% off, with the right sign in 269 of the 270 that were over 3%. HSE06 was about 2% off, and PBEsol and RPBE 3 to 4% too low. Over both H and heavier atoms, 45 isotope shifts were 4.6% off. Most of the measured lines were read in abstracts, reviews and tables, and no mode in a gap of the host's bands was among them.", "known_error": "In 95 defects in oxides, nitrides and other crystals with wide gaps, a cell of about twice this size changed local modes by 0.5% on average and 2.6% at most, but for one that relaxed otherwise. A 2×2×2 k-mesh changed those of about 120 defects by 0.2% on average and 3% at most. Harder PAW files at 950 eV changed 115 defects' modes by 0.5% on average and 7% at most. Moving every atom changed three defects' by at most 0.2%. A mode near a band's edge can count as local in one cell and not in another, and one can be missed if it's weakly localised, above all in a gap, or if it lies mostly on a displaced neighbour. Under 1,000 cm⁻¹ HSE06's values, which come from its forces, are now and then rough. ", "definitions": "A local mode here lies outside the perfect crystal's phonon bands (over 1% above their top, or in a gap and 2.5% clear of them), and has at least 30% of its kinetic energy on the light atoms and their neighbours. The defect's other atoms may have modes of their own, which are given apart, and only where they were calculated and lie over 2% above the bands. The point group is that of the atoms within about 3 Å of the defect, to 0.05 Å. Modes that it makes degenerate are given as one, at their mean, since the cell's shape and its k-points can split them, and can lower the point group too. Wavenumbers are harmonic unless they're called anharmonic, and are for each element's commonest isotope. Whether a mode shows in infrared absorption or Raman scattering isn't calculated. A light atom's force constants and own wavenumbers are with every other atom held, along its three principal axes, and aren't lines of a spectrum. Its quartiles are those of the wavenumbers among which its kinetic energy along that axis is shared once all atoms move. Inside the host's bands these are rough, since they rest mostly on the perfect crystal's force constants, and are no sharp lines. A small v is a vacancy.", "structure_in_r²SCAN": {"shape": "One F lies on a 3-fold site of O, with 1 Si at 1.68 Å and 2 Hf at 2.27 to 2.52 Å.", "point_group": "Cs", "atoms_Å": {"F#1": "0.000 0.000 0.000", "Si#2": "0.001 -1.350 -0.993", "Hf#3": "0.001 2.200 0.565", "Hf#4": "0.001 -1.282 2.169"}, "largest_force_left_eV/Å": 0.003}, "electrons_in_r²SCAN": {"net_spin_μB": 0, "least_gap_within_one_spin_at_the_k_point_eV": 5.89, "energies_of_other_net_spins_above_it_unrelaxed_eV": {"2 μB": 5.93}}, "top_of_the_host's_phonon_bands_in_r²SCAN": "1117 cm⁻¹, from the force constants of a perfect cell of 180 sites. Those lack the long-range field of the longest longitudinal optical waves, which may lie higher, or in a gap. Without that field a gap among the optical bands can also close, and a mode in it then isn't listed.", "local_modes": [{"r²SCAN_wavenumber_cm⁻¹": 702, "degeneracy": 1, "lies": "in the gap between the host's phonon bands, from 681 to 877 cm⁻¹, but so near them that the longest longitudinal optical waves, which the cell lacks, may reach it", "motion": "It mainly stretches Si#2–F#1.", "shares_of_its_kinetic_energy": {"F#1": 0.4, "Si#2": 0.29}, "moves_for_a_longest_of_1": {"F#1": "0.00 0.88 0.48", "Si#2": "0.00 -0.59 -0.37"}, "changes_of_bonds_with_those_moves": {"F#1–Si#2": 1.68, "F#1–Hf#3": -0.96}, "direction_of_F#1's_move": "61° from the c axis", "isotopes_in_r²SCAN": [{"change": "³⁰Si in place of ²⁸Si at Si#2", "no_value": "It then mixes with other modes, or no longer counts as local."}], "by_method_cm⁻¹": {"r²SCAN": 702, "HSE06": 706, "PBEsol": 682, "RPBE": 691}, "methods'_range_as_%_of_their_mean": 3.5}], "light_atoms_in_r²SCAN": [{"atom": "F#1", "neighbours_Å": {"Si#2": 1.676, "Hf#3": 2.272, "Hf#4": 2.52}, "principal_axes": [{"axis": "0.00 0.88 0.47", "force_constant_eV/Å²": 24.6, "own_wavenumber_cm⁻¹": 593, "quartiles_cm⁻¹": [360, 670, 700]}, {"axis": "0.00 0.47 -0.88", "force_constant_eV/Å²": 6.38, "own_wavenumber_cm⁻¹": 302, "quartiles_cm⁻¹": [220, 260, 290]}, {"axis": "1.00 0.00 0.00", "force_constant_eV/Å²": 3.54, "own_wavenumber_cm⁻¹": 225, "quartiles_cm⁻¹": [170, 170, 230]}]}], "bonds_by_method_Å": {"F#1–Si#2": {"r²SCAN": 1.676, "HSE06": 1.671, "PBEsol": 1.687, "RPBE": 1.685}}, "host_crystal": {"primitive_cell_Å": ["3.2906 3.2906 2.9854", "-3.2906 -3.2906 2.9854", "3.2906 -3.2906 -2.9854"], "supercell_matrices": {"96 sites": [[-2, 0, 0], [0, 0, -2], [-2, -2, -2]]}}, "run_times": ["r²SCAN relaxation, force constants and local modes, in VASP, in the small cell (96 atoms): 1,780 s on 16 vCPUs (AMD EPYC).", "HSE06 relaxation and displacements, in VASP, in the small cell (96 atoms): 1,860 s on 32 vCPUs (AMD EPYC).", "PBEsol relaxation and displacements, in VASP, in the small cell (96 atoms): 566 s on 16 vCPUs (AMD EPYC).", "RPBE relaxation and displacements, in VASP, in the small cell (96 atoms): 686 s on 16 vCPUs (AMD EPYC).", "r²SCAN single point at another spin, in VASP, in the small cell, begun again by direct minimisation as density mixing had failed (96 atoms): 2,376 s on 16 vCPUs (AMD EPYC)."]}